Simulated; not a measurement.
{"material": "Pnnm OsAs₂(010) on Ima2 Ca₂Al₂O₅(110)", "family": "junctions of semiconductors and insulators", "design": {"substrate": "Ca2Al2O5", "film": "OsAs2", "fit": 1}, "method": "One abrupt interface between two stoichiometric slabs in vacuum, at 0 K, with the film strained to the substrate. Indices are on the axes of each space group's standard setting. Each crystal was relaxed beforehand in r²SCAN+rVV10 in VASP. The learned potential PET-MAD ranked its faces and endings, and with D3 chose the arrangement, and but for magnetic metals and some other magnets set the film's thinning and inner displacements and each slab's far face, which DFT holds as they are. r²SCAN+rVV10 in our DFT code (PAW, 480 eV, dipole correction) relaxed up to 6 Å on each side of the interface, and the same atoms of each slab alone, for up to three pairs of endings. The values are those of the pair with the highest work of separation less the cost of its two cuts, which is the potential's less what the bare slabs gain in DFT. Band edges are those of the unstrained bulk crystals in HSE06, plus any spin–orbit shift from r²SCAN in VASP, lined up by the atoms' potentials in each slab's middle, and followed to the interface along any field there.", "check_against_measurements": {"summary": "The valence offsets were compared with published measurements on 103 pairs, whatever face was measured, and the conduction offsets on 40, many of them derived from measured gaps. They were 0.91 and 0.93 eV off (root mean square). Half of the valence offsets were within 0.38 eV, but 19 missed by over 1 eV, and the worst by 3.9 eV. Sorted afterwards, those with a face that is said to be made neutral by a partly filled plane, or with a warning of a field, did no better than predicting no change, and those with a gap of over 6 eV were about 1.2 eV off. The work and the dipole are unchecked. About a fifth of the library was added after this comparison: most of its magnets, ordered alloys and semimetals, every crystal of over 24 atoms, and those with Pr, Nd or a noble gas.", "properties": {"valence offset": {"bar": "missed, with a mean error in a change of 0.92 eV, against a bar of 0.35 and 1.76 for predicting no change", "least_change_taken_as_resolved": "0.95 eV"}, "conduction offset": {"bar": "missed, with a mean error in a change of 0.70 eV, against a bar of 0.35 and 1.42 for predicting no change", "least_change_taken_as_resolved": "0.95 eV"}}}, "known_limit": "Our DFT code often warns that a k-mesh, which is shifted off Γ, lacks the crystal's symmetry. For 107 bulk crystals with that warning, the HSE06 gaps were within 0.1 eV of VASP's. Its effect on the slabs is untested.", "warnings": ["Nothing tests how far the two crystals would react in time, or whether this interface could be grown. Other faces, endings or oxygen contents can give very different values."], "caution": "Some of these results are doubtful; see the notes after them.", "substrate": {"formula": "Ca2Al2O5", "space_group": "Ima2", "lattice_lengths_A": [14.377, 5.391, 5.214], "face": "(110)", "cells_in_the_ending": 2, "outer_planes_before_relaxing": "Al, Ca₂O₂ at 0.4 Å, O₆ at 1.4 Å, Ca₂Al₂ at 1.7 Å", "on_the_relaxed_bare_face": "each element's outermost atom lies at a depth of 0.0 Å for O, 0.2 Å for Ca and 0.5 Å for Al", "hse06_gap_eV": 5.29, "r2scan_rvv10_gap_without_spin_orbit_coupling_eV": 4.25, "spin_orbit_coupling_included": false, "bare_ionisation_energy_eV": 4.97, "bare_electron_affinity_eV": -0.32}, "film": {"formula": "OsAs2", "space_group": "Pnnm", "lattice_lengths_A": [5.411, 6.197, 3.027], "face": "(010)", "cells_in_the_ending": 1, "outer_planes_before_relaxing": "As, Os at 0.8 Å, As at 1.7 Å", "on_the_relaxed_bare_face": "each element's outermost atom lies at a depth of 0.0 Å for As and 1.1 Å for Os", "note": "The lattice lengths are the unstrained crystal's, and the bare levels the strained film's.", "hse06_gap_eV": 1.25, "r2scan_rvv10_gap_without_spin_orbit_coupling_eV": 0.81, "spin_orbit_coupling_included": true, "bare_ionisation_energy_eV": 5.84, "bare_electron_affinity_eV": 4.58}, "fit": "5 cells of OsAs₂(010) on 2 of Ca₂Al₂O₅(110), with [102] along [1-1-1], in 80.1 Å² and 264 atoms; the film is strained by +0.2% and −2.5% in the plane and +0.7% along its normal", "values": {"valence_offset_eV": 0.46, "conduction_offset_eV": -3.58, "work_of_separation_J_per_m2": 0.68, "shortest_distance_across_A": 1.8, "interface_dipole_eV": 1.33, "alignment": "straddling (type I), with the lower conduction edge in OsAs₂ and the higher valence edge in OsAs₂"}, "standard_errors": {}, "definitions": {"valence_offset_eV": "The film's valence edge less the substrate's.", "conduction_offset_eV": "The film's conduction edge less the substrate's.", "work_of_separation_J_per_m2": "The energy to part the interface into two relaxed slabs, with the film still strained.", "shortest_distance_across_A": "The shortest distance between an atom of the substrate and one of the film.", "interface_dipole_eV": "How far joining raises the film's levels against the substrate's, from where a common vacuum level puts them."}, "search": ["the learned potential PET-MAD, with D3's dispersion, relaxed 32 placings, and has a work of separation of 0.90 J/m² for this one", "Ca₂Al₂O₅(110) is made neutral by a partly filled outer plane, and ends, before relaxing and in 2 cells of its face, in Al, Ca₂O₂ at 0.4 Å, O₆ at 1.4 Å, Ca₂Al₂ at 1.7 Å", "OsAs₂ ends, before relaxing and in one cell of its face, in As, Os at 0.8 Å, As at 1.7 Å"], "other_endings": [], "bonding": "shortest distance across 1.80 Å (As–O, the film's atom first); contacts within 1.17 times their covalent radii and 0.7 Å of both atoms' shortest: As–O 1.2 per nm² at 1.80 Å, As–Al 1.2 per nm² at 2.49 Å, As–Ca 2.5 per nm² at 2.75–3.34 Å, Os–Ca 1.2 per nm² at 3.29 Å", "structure": {"cell_A": [[-2.607, 7.677, 0.0], [-10.428, 0.0, 0.0], [0.0, 0.0, 60.48]], "symbols": "Al Ca Ca O O O O O O O O Al Al Ca Ca O O Al Al O O Ca Ca Al Al O O O O O O O O Ca Ca Al Al Ca Ca O O O O O O O O Al Al Ca Ca O O Al Al O O Ca Ca Al Al O O O O O O O O Ca Ca Al Al Ca Ca O O O O O O O O Al Al Ca Ca O O Al Al O O Ca Ca Al Al O O O O O O O O Ca Ca Al Al Ca Ca O O O O O O O O Al Al Ca Ca O O Al Al O O Ca Ca Al Al O O O O O O O O Ca Ca Al As Os As As Os As As Os As As Os As As Os As As Os As As Os As As Os As As Os As As Os As As Os As As Os As As Os As As Os As As Os As As Os As As Os As As Os As As Os As As Os As As Os As As Os As As Os As As Os As As Os As As Os As As Os As As Os As As Os As As Os As As Os As As Os As As Os As As Os As As Os As As Os As As Os As As Os As As Os As As Os As", "substrate_atoms": 144, "positions_from_the_learned_potential_A": [[-10.34, 0.57, 8.13], [-7.09, 1.22, 7.88], [-3.1, 1.31, 8.0], [-10.39, 2.18, 7.61], [-5.08, 2.27, 7.71], [-3.83, 7.47, 8.82], [-9.04, 7.23, 8.94], [-11.59, 7.49, 8.73], [-6.42, 7.33, 9.06], [-10.54, 4.96, 9.04], [-4.97, 4.98, 9.12], [-10.73, 3.26, 9.01], [-5.37, 3.31, 9.07], [-7.73, 5.46, 9.25], [-2.57, 5.31, 9.4], [-7.15, 3.1, 9.33], [-2.06, 3.0, 9.31], [-5.14, 6.6, 10.02], [-10.36, 6.59, 9.95], [-9.81, 2.61, 10.4], [-4.55, 2.6, 10.51], [-10.42, 0.45, 10.96], [-5.24, 0.39, 10.72], [-8.03, 2.54, 10.79], [-2.8, 2.52, 10.88], [-7.71, 0.86, 11.07], [-2.33, 0.9, 11.22], [-6.45, 6.0, 11.27], [-11.7, 6.12, 11.19], [-9.09, 5.99, 11.24], [-3.83, 6.1, 11.25], [-7.75, 3.7, 12.08], [-2.48, 3.79, 12.04], [-10.39, 4.21, 12.08], [-5.19, 4.2, 12.11], [-2.55, 5.69, 12.56], [-7.77, 5.64, 12.52], [-10.37, 7.19, 12.94], [-5.24, 7.18, 12.98], [-12.86, 7.64, 13.07], [-7.7, 7.68, 12.99], [-3.87, 5.35, 13.84], [-9.08, 5.35, 13.84], [-11.69, 5.34, 13.87], [-6.47, 5.34, 13.87], [-10.3, 2.94, 14.08], [-5.09, 2.94, 14.08], [-10.63, 1.23, 14.18], [-5.42, 1.23, 14.18], [-7.81, 3.33, 14.41], [-2.59, 3.33, 14.41], [-7.18, 1.11, 14.49], [-1.96, 1.11, 14.49], [-5.16, 4.73, 15.07], [-10.38, 4.73, 15.07], [-9.78, 0.68, 15.64], [-4.57, 0.68, 15.64], [-2.59, 6.13, 15.73], [-7.81, 6.13, 15.73], [-8.03, 0.56, 15.95], [-2.81, 0.56, 15.95], [-10.3, 6.53, 16.06], [-5.09, 6.53, 16.06], [-6.47, 4.13, 16.27], [-11.69, 4.13, 16.27], [-9.08, 4.12, 16.29], [-3.87, 4.12, 16.29], [-7.69, 1.78, 17.16], [-2.48, 1.78, 17.16], [-10.41, 2.3, 17.17], [-5.2, 2.3, 17.17], [-2.56, 3.79, 17.59], [-7.77, 3.79, 17.59], [-10.41, 5.28, 18.01], [-5.2, 5.28, 18.01], [-2.48, 5.79, 18.03], [-7.69, 5.79, 18.03], [-3.87, 3.45, 18.89], [-9.08, 3.45, 18.89], [-1.26, 3.44, 18.92], [-6.47, 3.44, 18.92], [-10.3, 1.04, 19.13], [-5.09, 1.04, 19.13], [-2.81, 7.01, 19.23], [-8.03, 7.01, 19.23], [-7.81, 1.44, 19.45], [-2.59, 1.44, 19.45], [-9.78, 6.89, 19.54], [-4.57, 6.89, 19.54], [-5.16, 2.84, 20.12], [-10.38, 2.84, 20.12], [-12.39, 6.46, 20.69], [-7.18, 6.46, 20.69], [-2.59, 4.24, 20.78], [-7.81, 4.24, 20.78], [-10.63, 6.35, 21.0], [-5.42, 6.35, 21.0], [-10.3, 4.63, 21.1], [-5.09, 4.63, 21.1], [-6.47, 2.23, 21.31], [-1.26, 2.23, 21.31], [-9.08, 2.22, 21.34], [-3.87, 2.22, 21.34], [-10.29, 7.6, 22.15], [-5.08, 7.56, 22.19], [-10.44, 0.38, 22.25], [-5.16, 0.4, 22.24], [-2.55, 1.94, 22.68], [-7.77, 1.89, 22.63], [-10.4, 3.37, 23.09], [-5.17, 3.39, 23.08], [-2.51, 3.85, 23.06], [-7.76, 3.82, 23.06], [-3.88, 1.59, 23.91], [-9.05, 1.51, 23.97], [-1.21, 1.59, 23.93], [-6.47, 1.53, 23.96], [-2.4, 6.64, 24.04], [-7.66, 6.69, 24.05], [-2.75, 4.98, 24.35], [-8.04, 5.03, 24.26], [-10.48, 7.15, 24.33], [-5.15, 7.25, 24.48], [-9.77, 5.0, 24.74], [-4.48, 4.97, 24.86], [-5.14, 0.99, 25.18], [-10.39, 1.1, 25.25], [-1.93, 4.48, 25.85], [-7.14, 4.43, 25.7], [-2.65, 2.11, 26.31], [-7.77, 2.22, 25.84], [-10.61, 4.36, 26.2], [-5.43, 4.22, 26.15], [-10.11, 2.71, 26.13], [-5.19, 2.55, 26.19], [-6.52, 0.12, 26.23], [-1.25, 0.38, 26.23], [-9.1, 0.1, 26.36], [-3.86, 0.25, 26.19], [-10.26, 5.5, 27.58], [-5.25, 5.27, 27.59], [-2.98, 6.32, 27.04], [-7.53, 6.28, 26.89], [-10.37, 7.24, 27.31], [-7.64, 4.04, 52.87], [-5.5, 4.71, 51.81], [-5.9, 7.04, 51.12], [-5.88, 4.01, 49.63], [-2.85, 0.17, 48.81], [-5.01, 5.6, 47.96], [-7.63, 4.04, 46.55], [-5.45, 4.78, 45.7], [-5.88, 7.06, 44.86], [-5.88, 3.99, 43.42], [-2.84, 0.17, 42.59], [-5.02, 5.58, 41.74], [-7.63, 4.04, 40.31], [-5.45, 4.78, 39.46], [-5.88, 7.06, 38.62], [-5.88, 3.99, 37.18], [-2.84, 0.17, 36.35], [-5.02, 5.58, 35.5], [-7.62, 4.05, 34.09], [-5.45, 4.79, 33.22], [-5.88, 7.08, 32.41], [-5.95, 3.91, 30.99], [-2.9, 0.15, 30.23], [-5.04, 5.59, 29.39], [-5.03, 2.51, 52.87], [-2.89, 3.17, 51.81], [-3.29, 5.51, 51.12], [-3.27, 2.47, 49.63], [-2.85, 6.31, 48.81], [-2.4, 4.06, 47.96], [-5.02, 2.5, 46.55], [-2.84, 3.24, 45.7], [-3.27, 5.52, 44.86], [-3.27, 2.46, 43.42], [-2.84, 6.32, 42.59], [-2.42, 4.04, 41.74], [-5.02, 2.5, 40.31], [-2.84, 3.24, 39.46], [-3.27, 5.52, 38.62], [-3.27, 2.46, 37.18], [-2.84, 6.32, 36.35], [-2.42, 4.04, 35.5], [-5.0, 2.53, 34.1], [-2.84, 3.26, 33.23], [-3.27, 5.53, 32.39], [-3.27, 2.46, 30.95], [-2.85, 6.24, 30.18], [-2.42, 3.97, 29.19], [-2.43, 0.97, 52.87], [-10.71, 1.64, 51.81], [-11.11, 3.97, 51.12], [-0.66, 0.93, 49.63], [-10.67, 4.78, 48.81], [-10.22, 2.53, 47.96], [-2.41, 0.97, 46.55], [-10.66, 1.71, 45.7], [-11.09, 3.99, 44.86], [-0.66, 0.92, 43.42], [-10.66, 4.78, 42.59], [-10.24, 2.51, 41.74], [-2.41, 0.97, 40.31], [-10.66, 1.71, 39.46], [-11.09, 3.99, 38.62], [-0.66, 0.92, 37.18], [-10.66, 4.78, 36.35], [-10.24, 2.51, 35.5], [-2.4, 0.99, 34.09], [-10.66, 1.71, 33.23], [-11.1, 3.99, 32.33], [-0.67, 0.9, 30.92], [-10.69, 4.73, 30.11], [-10.24, 2.46, 29.17], [-2.43, 7.11, 52.87], [-8.11, 0.1, 51.81], [-8.5, 2.44, 51.12], [-11.09, 7.08, 49.63], [-8.06, 3.24, 48.81], [-7.62, 0.99, 47.96], [-12.84, 7.11, 46.55], [-8.06, 0.17, 45.7], [-8.49, 2.45, 44.86], [-11.09, 7.06, 43.42], [-8.06, 3.25, 42.59], [-7.63, 0.97, 41.74], [-12.84, 7.11, 40.31], [-8.06, 0.17, 39.46], [-8.49, 2.45, 38.62], [-11.09, 7.06, 37.18], [-8.06, 3.25, 36.35], [-7.63, 0.97, 35.5], [-12.84, 7.12, 34.08], [-8.06, 0.17, 33.24], [-8.49, 2.46, 32.4], [-11.13, 7.01, 30.97], [-8.12, 3.18, 30.21], [-7.62, 0.95, 29.35], [-10.25, 5.58, 52.87], [-8.11, 6.24, 51.81], [-5.9, 0.9, 51.12], [-8.48, 5.54, 49.63], [-5.45, 1.71, 48.81], [-7.62, 7.13, 47.96], [-10.23, 5.57, 46.55], [-8.06, 6.31, 45.7], [-5.88, 0.92, 44.86], [-8.48, 5.53, 43.42], [-5.45, 1.71, 42.59], [-7.63, 7.11, 41.74], [-10.23, 5.57, 40.31], [-8.06, 6.31, 39.46], [-5.88, 0.92, 38.62], [-8.48, 5.53, 37.18], [-5.45, 1.71, 36.35], [-7.63, 7.11, 35.5], [-10.24, 5.56, 34.06], [-8.06, 6.3, 33.25], [-5.87, 0.94, 32.45], [-8.53, 5.46, 31.0], [-5.47, 1.67, 30.28], [-7.7, 7.11, 29.45]], "relaxed_positions_A": [[-10.34, 0.57, 8.13], [-7.09, 1.22, 7.88], [-3.1, 1.31, 8.0], [-10.39, 2.18, 7.61], [-5.08, 2.27, 7.71], [-3.83, 7.47, 8.82], [-9.04, 7.23, 8.94], [-11.59, 7.49, 8.73], [-6.42, 7.33, 9.06], [-10.54, 4.96, 9.04], [-4.97, 4.98, 9.12], [-10.73, 3.26, 9.01], [-5.37, 3.31, 9.07], [-7.73, 5.46, 9.25], [-2.57, 5.31, 9.4], [-7.15, 3.1, 9.33], [-2.06, 3.0, 9.31], [-5.14, 6.6, 10.02], [-10.36, 6.59, 9.95], [-9.81, 2.61, 10.4], [-4.55, 2.6, 10.51], [-10.42, 0.45, 10.96], [-5.24, 0.39, 10.72], [-8.03, 2.54, 10.79], [-2.8, 2.52, 10.88], [-7.71, 0.86, 11.07], [-2.33, 0.9, 11.22], [-6.45, 6.0, 11.27], [-11.7, 6.12, 11.19], [-9.09, 5.99, 11.24], [-3.83, 6.1, 11.25], [-7.75, 3.7, 12.08], [-2.48, 3.79, 12.04], [-10.39, 4.21, 12.08], [-5.19, 4.2, 12.11], [-2.55, 5.69, 12.56], [-7.77, 5.64, 12.52], [-10.37, 7.19, 12.94], [-5.24, 7.18, 12.98], [-12.86, 7.64, 13.07], [-7.7, 7.68, 12.99], [-3.87, 5.35, 13.84], [-9.08, 5.35, 13.84], [-11.69, 5.34, 13.87], [-6.47, 5.34, 13.87], [-10.3, 2.94, 14.08], [-5.09, 2.94, 14.08], [-10.63, 1.23, 14.18], [-5.42, 1.23, 14.18], [-7.81, 3.33, 14.41], [-2.59, 3.33, 14.41], [-7.18, 1.11, 14.49], [-1.96, 1.11, 14.49], [-5.16, 4.73, 15.07], [-10.38, 4.73, 15.07], [-9.78, 0.68, 15.64], [-4.57, 0.68, 15.64], [-2.59, 6.13, 15.73], [-7.81, 6.13, 15.73], [-8.03, 0.56, 15.95], [-2.81, 0.56, 15.95], [-10.3, 6.53, 16.06], [-5.09, 6.53, 16.06], [-6.47, 4.13, 16.27], [-11.69, 4.13, 16.27], [-9.08, 4.12, 16.29], [-3.87, 4.12, 16.29], [-7.69, 1.78, 17.16], [-2.48, 1.78, 17.16], [-10.41, 2.3, 17.17], [-5.2, 2.3, 17.17], [-2.56, 3.79, 17.59], [-7.77, 3.79, 17.59], [-10.41, 5.28, 18.01], [-5.2, 5.28, 18.01], [-2.48, 5.79, 18.03], [-7.69, 5.79, 18.03], [-3.87, 3.45, 18.89], [-9.08, 3.45, 18.89], [-1.26, 3.44, 18.92], [-6.47, 3.44, 18.92], [-10.3, 1.04, 19.13], [-5.09, 1.04, 19.13], [-2.81, 7.01, 19.23], [-8.03, 7.01, 19.23], [-7.81, 1.44, 19.45], [-2.59, 1.44, 19.45], [-9.78, 6.89, 19.54], [-4.57, 6.89, 19.54], [-5.16, 2.84, 20.12], [-10.38, 2.84, 20.12], [-12.39, 6.46, 20.69], [-7.18, 6.46, 20.69], [-2.59, 4.24, 20.78], [-7.81, 4.24, 20.78], [-10.63, 6.35, 21.0], [-5.42, 6.35, 21.0], [-10.3, 4.63, 21.1], [-5.09, 4.63, 21.1], [-6.47, 2.23, 21.31], [-1.26, 2.23, 21.31], [-9.08, 2.22, 21.34], [-3.87, 2.22, 21.34], [-10.28, 7.59, 22.16], [-5.08, 7.56, 22.2], [-10.45, 0.38, 22.25], [-5.16, 0.4, 22.23], [-2.55, 1.94, 22.67], [-7.76, 1.89, 22.62], [-10.39, 3.38, 23.06], [-5.17, 3.39, 23.08], [-2.54, 3.86, 23.07], [-7.73, 3.83, 23.06], [-3.87, 1.6, 23.93], [-9.06, 1.51, 23.97], [-1.22, 1.61, 23.94], [-6.47, 1.54, 23.96], [-2.41, 6.66, 24.07], [-7.67, 6.72, 24.09], [-2.75, 5.0, 24.36], [-8.03, 5.04, 24.25], [-10.49, 7.16, 24.32], [-5.16, 7.25, 24.48], [-9.77, 5.0, 24.69], [-4.47, 5.0, 24.94], [-5.15, 1.0, 25.18], [-10.39, 1.13, 25.25], [-1.91, 4.49, 25.85], [-7.13, 4.46, 25.71], [-2.67, 2.13, 26.18], [-7.77, 2.24, 25.81], [-10.59, 4.37, 26.15], [-5.44, 4.23, 26.18], [-10.09, 2.72, 26.14], [-5.18, 2.56, 26.21], [-6.54, 0.19, 26.24], [-1.27, 0.41, 26.22], [-9.13, 0.13, 26.37], [-3.88, 0.25, 26.21], [-10.2, 5.53, 27.48], [-5.26, 5.22, 27.69], [-3.0, 6.35, 26.99], [-7.62, 6.3, 26.85], [-10.39, 7.26, 27.28], [-7.64, 3.98, 52.98], [-5.5, 4.65, 51.92], [-5.89, 6.98, 51.23], [-5.87, 3.94, 49.74], [-2.85, 0.11, 48.92], [-5.01, 5.53, 48.07], [-7.63, 3.97, 46.66], [-5.45, 4.71, 45.81], [-5.88, 7.0, 44.97], [-5.88, 3.93, 43.53], [-2.84, 0.11, 42.7], [-5.02, 5.51, 41.85], [-7.63, 3.97, 40.42], [-5.45, 4.71, 39.57], [-5.88, 7.0, 38.73], [-5.88, 3.93, 37.29], [-2.84, 0.11, 36.46], [-5.02, 5.51, 35.61], [-7.61, 3.98, 34.19], [-5.44, 4.74, 33.31], [-5.88, 7.03, 32.52], [-5.93, 3.88, 31.06], [-2.85, 0.07, 30.34], [-5.0, 5.54, 29.45], [-5.03, 2.44, 52.98], [-2.89, 3.11, 51.92], [-3.29, 5.45, 51.23], [-3.27, 2.41, 49.74], [-2.85, 6.25, 48.92], [-2.4, 4.0, 48.07], [-5.02, 2.44, 46.66], [-2.84, 3.18, 45.81], [-3.27, 5.46, 44.97], [-3.27, 2.39, 43.53], [-2.84, 6.25, 42.7], [-2.41, 3.98, 41.85], [-5.02, 2.44, 40.42], [-2.84, 3.18, 39.57], [-3.27, 5.46, 38.73], [-3.27, 2.39, 37.29], [-2.84, 6.25, 36.46], [-2.41, 3.98, 35.61], [-5.01, 2.46, 34.19], [-2.84, 3.19, 33.34], [-3.25, 5.48, 32.49], [-3.25, 2.41, 31.05], [-2.85, 6.21, 30.27], [-2.4, 3.96, 29.24], [-2.42, 0.91, 52.98], [-10.71, 1.57, 51.92], [-11.11, 3.91, 51.23], [-0.66, 0.87, 49.74], [-10.67, 4.72, 48.92], [-10.22, 2.46, 48.07], [-2.41, 0.9, 46.66], [-10.66, 1.64, 45.81], [-11.09, 3.93, 44.97], [-0.66, 0.86, 43.53], [-10.66, 4.72, 42.7], [-10.24, 2.44, 41.85], [-2.41, 0.9, 40.42], [-10.66, 1.64, 39.57], [-11.09, 3.93, 38.73], [-0.66, 0.86, 37.29], [-10.66, 4.72, 36.46], [-10.24, 2.44, 35.61], [-2.39, 0.93, 34.19], [-10.65, 1.65, 33.33], [-11.09, 3.93, 32.47], [-0.63, 0.87, 31.01], [-10.69, 4.67, 30.27], [-10.24, 2.43, 29.22], [-2.42, 7.05, 52.98], [-8.1, 0.04, 51.92], [-8.5, 2.37, 51.23], [-11.09, 7.01, 49.74], [-8.06, 3.18, 48.92], [-7.62, 0.93, 48.07], [-12.84, 7.04, 46.66], [-8.05, 0.11, 45.81], [-8.48, 2.39, 44.97], [-11.09, 7.0, 43.53], [-8.05, 3.18, 42.7], [-7.63, 0.91, 41.85], [-12.84, 7.04, 40.42], [-8.05, 0.11, 39.57], [-8.48, 2.39, 38.73], [-11.09, 7.0, 37.29], [-8.05, 3.18, 36.46], [-7.63, 0.91, 35.61], [-12.85, 7.05, 34.18], [-8.06, 0.11, 33.34], [-8.48, 2.4, 32.51], [-11.12, 6.97, 31.07], [-8.11, 3.11, 30.3], [-7.61, 0.89, 29.4], [-10.25, 5.51, 52.98], [-8.1, 6.18, 51.92], [-5.89, 0.84, 51.23], [-8.48, 5.48, 49.74], [-5.45, 1.64, 48.92], [-7.62, 7.07, 48.07], [-10.23, 5.51, 46.66], [-8.05, 6.25, 45.81], [-5.88, 0.85, 44.97], [-8.48, 5.46, 43.53], [-5.45, 1.65, 42.7], [-7.63, 7.05, 41.85], [-10.23, 5.51, 40.42], [-8.05, 6.25, 39.57], [-5.88, 0.85, 38.73], [-8.48, 5.46, 37.29], [-5.45, 1.65, 36.46], [-7.63, 7.05, 35.61], [-10.24, 5.51, 34.17], [-8.06, 6.24, 33.36], [-5.87, 0.87, 32.55], [-8.51, 5.42, 31.1], [-5.45, 1.6, 30.38], [-7.66, 7.05, 29.5]], "largest_force_eV_per_A": 0.055}, "notes_on_the_results": {"warnings": ["Ca₂Al₂O₅'s bare levels, and so the dipole, are those of its partly filled plane, and may be far from a real surface's. So may the line-up, where the crystals hardly bond.", "The joined cell has next to no gap in r²SCAN, so the offsets depend on how the states there are filled."]}, "run_times": ["structure search with the learned potential PET-MAD and D3 (264 atoms): 726 s on 16 vCPUs (AMD EPYC).", "r²SCAN+rVV10 potentials and edges of a bulk crystal in our DFT code, 2 runs (6 to 18 atoms): 8 to 11 s each on 16 vCPUs (AMD EPYC, Intel Xeon).", "HSE06 band edges of a bulk crystal in our DFT code, 2 runs (6 to 18 atoms): 9 to 14 s each on 16 vCPUs (AMD EPYC).", "r²SCAN+rVV10 relaxation of a slab in our DFT code, 3 runs (120 to 264 atoms): 131 to 2,516 s each on 16 vCPUs (AMD EPYC, Intel Xeon).", "r²SCAN+rVV10 single point of a slab in our DFT code, 3 runs (120 to 264 atoms): 97 to 753 s each on 16 vCPUs (AMD EPYC, Intel Xeon)."]}